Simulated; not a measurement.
{"series": "Vacancies, alone or with a guest, diffusing along the coincidence interface of B20 CoSi(001) with O-terminated α-quartz SiO2(0001)", "what_changes": "the moving element", "about": "These values are gathered from the members' own records, and the series may have further members that aren't given here. A pair of members is compared in the methods that have both. The methods disagree on it if two put it in opposite orders, each by more than any stated margin, and it's otherwise too close to tell if one is within that margin. Signs are counted likewise. A percentage is null where the mean size is within the margin. Agreement between methods doesn't show that they're right.", "quantities": [{"quantity": "migration barrier in the easiest direction, in eV", "methods_and_checks": ["r²SCAN forms and saddles in the DFT code, from a learned potential's search, with the other methods as single points on those structures, scaled to their own lattices. They're at 0 K, with one defect in a small periodic cell. Each migration barrier counts from the lowest state in its own cell, so an interface that binds the mover can have a higher one than the crystal and still carry more. A migration barrier leaves out the cost of forming the defect. Antisites weren't sought beside a guest, while one of the host's own defects stands for any small group that was found with that atom less or more. Guests weren't tried inside the liner or cap. This sort missed its lab check, of activation energies along wires' interfaces. Differences between liners or caps were off by 0.39 eV, or 128% of their measured size. Real liners and caps are often amorphous, and ours are crystals. The clean interface already has Si on a site of the crystal's Co (0.2 Å from the plane) and Co on a site of the crystal's Si (1.7 Å from the plane). Sites here are named by their atoms in the clean cell. So a guest or vacancy in such an atom's place is really on the other sublattice, and its binding includes that antisite's removal, while the other element in its place restores the crystal's order."], "members": [{"member": "the Si vacancy", "note": "At the interface its lowest form is Co on Si and an empty site of Co, which in r²SCAN is 0.16 eV under the lowest listed one with no antisite. For the Si vacancy, at the interface: in r²SCAN, PBEsol and RPBE, the cell without the defect is magnetic, which may be an artefact. For the Si vacancy, at the interface: the final single point at its lowest form is magnetic, which lowers it by 2.76 eV in r²SCAN, 0.08 eV in PBEsol and 0.34 eV in RPBE, and it wasn't relaxed in that state. For the Si vacancy, at the interface: the final single point at its highest point along [100] is magnetic, which lowers it by 2.52 eV in r²SCAN, 0.06 eV in PBEsol and 0.27 eV in RPBE, and it wasn't relaxed in that state. r²SCAN gives CoSi moments here that are probably that functional's error, and which have moved its values at such interfaces by up to about 30%. So the other methods are the better guide.", "r²SCAN": 1.79, "PBEsol": 1.65, "RPBE": 1.34}, {"member": "Cl in place of Si, with one Si vacancy", "note": "At the interface its lowest form is Co on Si and an empty site of Si, which in r²SCAN is 3.89 eV under the lowest listed one with no antisite. For Cl in place of Si, with one Si vacancy, at the interface: the host can rebuild around it into a structure that is 0.37 eV lower in r²SCAN, at the relaxations' settings. That was set aside, so its forms here are only metastable, and a route through rebuilt ones might have a lower top. For Cl in place of Si, with one Si vacancy, at the interface: its lowest form has an atom on another element's site, and might come apart. Such forms weren't sought systematically, so other cells may have one that was missed. In r²SCAN, at the relaxations' settings, it lies 0.10 eV under the lowest relaxed form with none, from which its barriers would be that much lower. The relaxed hops of its routes don't pass that form, so its barriers assume equilibrium between the forms, and leaving it may take more. For Cl in place of Si, with one Si vacancy, at the interface: in r²SCAN, PBEsol and RPBE, the cell without the defect is magnetic, which may be an artefact. For Cl in place of Si, with one Si vacancy, at the interface: the final single point at its lowest form is magnetic, which lowers it by 3.15 eV in r²SCAN, 0.15 eV in PBEsol and 0.42 eV in RPBE, and it wasn't relaxed in that state. For Cl in place of Si, with one Si vacancy, at the interface: the final single point at its highest point along [100] is magnetic, which lowers it by 2.63 eV in r²SCAN and 0.23 eV in RPBE, and it wasn't relaxed in that state. r²SCAN gives CoSi moments here that are probably that functional's error, and which have moved its values at such interfaces by up to about 30%. So the other methods are the better guide. At the interface a lone Si vacancy's lowest form has antisites in r²SCAN. Those weren't sought systematically beside the guest, so the pair may be only metastable, and its values don't compare with that vacancy's.", "r²SCAN": 6.08, "PBEsol": 5.57, "RPBE": 5.66}], "agreement": {"margin": 0.05, "all methods": {"on_each_member's_sign": {"agree": 2, "disagree": 0}, "on_each_pair's_order": {"agree": 1, "disagree": 0}}, "PBEsol against r²SCAN": {"on_each_member's_sign": {"agree": 2, "disagree": 0}, "on_each_pair's_order": {"agree": 1, "disagree": 0}, "mean_difference": -0.325, "mean_absolute_difference_as_percent_of_the_mean_size": 8.3, "mean_absolute_difference_in_changes_between_members_as_percent_of_their_mean_size": 8.6}, "RPBE against r²SCAN": {"on_each_member's_sign": {"agree": 2, "disagree": 0}, "on_each_pair's_order": {"agree": 1, "disagree": 0}, "mean_difference": -0.435, "mean_absolute_difference_as_percent_of_the_mean_size": 11.1, "mean_absolute_difference_in_changes_between_members_as_percent_of_their_mean_size": 0.7}}}, {"quantity": "segregation energy of the lowest state, in eV (negative where it's bound)", "methods_and_checks": ["r²SCAN forms and saddles in the DFT code, from a learned potential's search, with the other methods as single points on those structures, scaled to their own lattices. They're at 0 K, with one defect in a small periodic cell. Each migration barrier counts from the lowest state in its own cell, so an interface that binds the mover can have a higher one than the crystal and still carry more. A migration barrier leaves out the cost of forming the defect. Antisites weren't sought beside a guest, while one of the host's own defects stands for any small group that was found with that atom less or more. Guests weren't tried inside the liner or cap. This sort missed its lab check, of activation energies along wires' interfaces. Differences between liners or caps were off by 0.39 eV, or 128% of their measured size. Real liners and caps are often amorphous, and ours are crystals. The clean interface already has Si on a site of the crystal's Co (0.2 Å from the plane) and Co on a site of the crystal's Si (1.7 Å from the plane). Sites here are named by their atoms in the clean cell. So a guest or vacancy in such an atom's place is really on the other sublattice, and its binding includes that antisite's removal, while the other element in its place restores the crystal's order."], "members": [{"member": "the Si vacancy", "note": "At the interface its lowest form is Co on Si and an empty site of Co, which in r²SCAN is 0.16 eV under the lowest listed one with no antisite. For the Si vacancy, at the interface: in r²SCAN, PBEsol and RPBE, the cell without the defect is magnetic, which may be an artefact. For the Si vacancy, at the interface: the final single point at its lowest form is magnetic, which lowers it by 2.76 eV in r²SCAN, 0.08 eV in PBEsol and 0.34 eV in RPBE, and it wasn't relaxed in that state. For the Si vacancy, at the interface: the final single point at its highest point along [100] is magnetic, which lowers it by 2.52 eV in r²SCAN, 0.06 eV in PBEsol and 0.27 eV in RPBE, and it wasn't relaxed in that state. For the Si vacancy, in the perfect crystal: the final single point at its lowest form is magnetic, which lowers it by 0.19 eV in r²SCAN, and it wasn't relaxed in that state. For the Si vacancy, in the perfect crystal: the final single point at its highest point in any direction is magnetic, which lowers it by 0.16 eV in r²SCAN, and it wasn't relaxed in that state. r²SCAN gives CoSi moments here that are probably that functional's error, and which have moved its values at such interfaces by up to about 30%. So the other methods are the better guide.", "r²SCAN": -1.36, "PBEsol": -1.5, "RPBE": -1.33}, {"member": "Cl in place of Si, with one Si vacancy", "note": "At the interface its lowest form is Co on Si and an empty site of Si, which in r²SCAN is 3.89 eV under the lowest listed one with no antisite. For Cl in place of Si, with one Si vacancy, at the interface: the host can rebuild around it into a structure that is 0.37 eV lower in r²SCAN, at the relaxations' settings. That was set aside, so its forms here are only metastable, and a route through rebuilt ones might have a lower top. For Cl in place of Si, with one Si vacancy, at the interface: its lowest form has an atom on another element's site, and might come apart. Such forms weren't sought systematically, so other cells may have one that was missed. In r²SCAN, at the relaxations' settings, it lies 0.10 eV under the lowest relaxed form with none, from which its barriers would be that much lower. The relaxed hops of its routes don't pass that form, so its barriers assume equilibrium between the forms, and leaving it may take more. For Cl in place of Si, with one Si vacancy, at the interface: in r²SCAN, PBEsol and RPBE, the cell without the defect is magnetic, which may be an artefact. For Cl in place of Si, with one Si vacancy, at the interface: the final single point at its lowest form is magnetic, which lowers it by 3.15 eV in r²SCAN, 0.15 eV in PBEsol and 0.42 eV in RPBE, and it wasn't relaxed in that state. For Cl in place of Si, with one Si vacancy, at the interface: the final single point at its highest point along [100] is magnetic, which lowers it by 2.63 eV in r²SCAN and 0.23 eV in RPBE, and it wasn't relaxed in that state. For Cl in place of Si, with one Si vacancy, in the perfect crystal: the final single point at its lowest form is magnetic, which lowers it by 0.20 eV in r²SCAN, and it wasn't relaxed in that state. For Cl in place of Si, with one Si vacancy, in the perfect crystal: the final single point at its highest point in any direction is magnetic, which lowers it by 0.10 eV in r²SCAN, and it wasn't relaxed in that state. r²SCAN gives CoSi moments here that are probably that functional's error, and which have moved its values at such interfaces by up to about 30%. So the other methods are the better guide. At the interface a lone Si vacancy's lowest form has antisites in r²SCAN. Those weren't sought systematically beside the guest, so the pair may be only metastable, and its values don't compare with that vacancy's.", "r²SCAN": -5.26, "PBEsol": -4.32, "RPBE": -4.57}], "agreement": {"margin": 0.05, "all methods": {"on_each_member's_sign": {"agree": 2, "disagree": 0}, "on_each_pair's_order": {"agree": 1, "disagree": 0}}, "PBEsol against r²SCAN": {"on_each_member's_sign": {"agree": 2, "disagree": 0}, "on_each_pair's_order": {"agree": 1, "disagree": 0}, "mean_difference": 0.4, "mean_absolute_difference_as_percent_of_the_mean_size": 16.3, "mean_absolute_difference_in_changes_between_members_as_percent_of_their_mean_size": 27.7}, "RPBE against r²SCAN": {"on_each_member's_sign": {"agree": 2, "disagree": 0}, "on_each_pair's_order": {"agree": 1, "disagree": 0}, "mean_difference": 0.36, "mean_absolute_difference_as_percent_of_the_mean_size": 10.9, "mean_absolute_difference_in_changes_between_members_as_percent_of_their_mean_size": 16.9}}}, {"quantity": "migration barrier in the easiest direction less the perfect crystal's, in eV", "methods_and_checks": ["r²SCAN forms and saddles in the DFT code, from a learned potential's search, with the other methods as single points on those structures, scaled to their own lattices. They're at 0 K, with one defect in a small periodic cell. Each migration barrier counts from the lowest state in its own cell, so an interface that binds the mover can have a higher one than the crystal and still carry more. A migration barrier leaves out the cost of forming the defect. Antisites weren't sought beside a guest, while one of the host's own defects stands for any small group that was found with that atom less or more. Guests weren't tried inside the liner or cap. This sort missed its lab check, of activation energies along wires' interfaces. Differences between liners or caps were off by 0.39 eV, or 128% of their measured size. Real liners and caps are often amorphous, and ours are crystals. The clean interface already has Si on a site of the crystal's Co (0.2 Å from the plane) and Co on a site of the crystal's Si (1.7 Å from the plane). Sites here are named by their atoms in the clean cell. So a guest or vacancy in such an atom's place is really on the other sublattice, and its binding includes that antisite's removal, while the other element in its place restores the crystal's order."], "members": [{"member": "the Si vacancy", "note": "At the interface its lowest form is Co on Si and an empty site of Co, which in r²SCAN is 0.16 eV under the lowest listed one with no antisite. For the Si vacancy, at the interface: in r²SCAN, PBEsol and RPBE, the cell without the defect is magnetic, which may be an artefact. For the Si vacancy, at the interface: the final single point at its lowest form is magnetic, which lowers it by 2.76 eV in r²SCAN, 0.08 eV in PBEsol and 0.34 eV in RPBE, and it wasn't relaxed in that state. For the Si vacancy, at the interface: the final single point at its highest point along [100] is magnetic, which lowers it by 2.52 eV in r²SCAN, 0.06 eV in PBEsol and 0.27 eV in RPBE, and it wasn't relaxed in that state. For the Si vacancy, in the perfect crystal: the final single point at its lowest form is magnetic, which lowers it by 0.19 eV in r²SCAN, and it wasn't relaxed in that state. For the Si vacancy, in the perfect crystal: the final single point at its highest point in any direction is magnetic, which lowers it by 0.16 eV in r²SCAN, and it wasn't relaxed in that state. r²SCAN gives CoSi moments here that are probably that functional's error, and which have moved its values at such interfaces by up to about 30%. So the other methods are the better guide.", "r²SCAN": 0.72, "PBEsol": 0.62, "RPBE": 0.42}, {"member": "Cl in place of Si, with one Si vacancy", "note": "At the interface its lowest form is Co on Si and an empty site of Si, which in r²SCAN is 3.89 eV under the lowest listed one with no antisite. For Cl in place of Si, with one Si vacancy, at the interface: the host can rebuild around it into a structure that is 0.37 eV lower in r²SCAN, at the relaxations' settings. That was set aside, so its forms here are only metastable, and a route through rebuilt ones might have a lower top. For Cl in place of Si, with one Si vacancy, at the interface: its lowest form has an atom on another element's site, and might come apart. Such forms weren't sought systematically, so other cells may have one that was missed. In r²SCAN, at the relaxations' settings, it lies 0.10 eV under the lowest relaxed form with none, from which its barriers would be that much lower. The relaxed hops of its routes don't pass that form, so its barriers assume equilibrium between the forms, and leaving it may take more. For Cl in place of Si, with one Si vacancy, at the interface: in r²SCAN, PBEsol and RPBE, the cell without the defect is magnetic, which may be an artefact. For Cl in place of Si, with one Si vacancy, at the interface: the final single point at its lowest form is magnetic, which lowers it by 3.15 eV in r²SCAN, 0.15 eV in PBEsol and 0.42 eV in RPBE, and it wasn't relaxed in that state. For Cl in place of Si, with one Si vacancy, at the interface: the final single point at its highest point along [100] is magnetic, which lowers it by 2.63 eV in r²SCAN and 0.23 eV in RPBE, and it wasn't relaxed in that state. For Cl in place of Si, with one Si vacancy, in the perfect crystal: the final single point at its lowest form is magnetic, which lowers it by 0.20 eV in r²SCAN, and it wasn't relaxed in that state. For Cl in place of Si, with one Si vacancy, in the perfect crystal: the final single point at its highest point in any direction is magnetic, which lowers it by 0.10 eV in r²SCAN, and it wasn't relaxed in that state. r²SCAN gives CoSi moments here that are probably that functional's error, and which have moved its values at such interfaces by up to about 30%. So the other methods are the better guide. At the interface a lone Si vacancy's lowest form has antisites in r²SCAN. Those weren't sought systematically beside the guest, so the pair may be only metastable, and its values don't compare with that vacancy's.", "r²SCAN": 4.08, "PBEsol": 3.79, "RPBE": 3.94}], "agreement": {"margin": 0.05, "all methods": {"on_each_member's_sign": {"agree": 2, "disagree": 0}, "on_each_pair's_order": {"agree": 1, "disagree": 0}}, "PBEsol against r²SCAN": {"on_each_member's_sign": {"agree": 2, "disagree": 0}, "on_each_pair's_order": {"agree": 1, "disagree": 0}, "mean_difference": -0.195, "mean_absolute_difference_as_percent_of_the_mean_size": 8.1, "mean_absolute_difference_in_changes_between_members_as_percent_of_their_mean_size": 5.7}, "RPBE against r²SCAN": {"on_each_member's_sign": {"agree": 2, "disagree": 0}, "on_each_pair's_order": {"agree": 1, "disagree": 0}, "mean_difference": -0.22, "mean_absolute_difference_as_percent_of_the_mean_size": 9.2, "mean_absolute_difference_in_changes_between_members_as_percent_of_their_mean_size": 4.8}}}, {"quantity": "activation energy of that mover's dilute flux in the easiest direction less the perfect crystal's, in eV (with the segregation energy counted)", "methods_and_checks": ["r²SCAN forms and saddles in the DFT code, from a learned potential's search, with the other methods as single points on those structures, scaled to their own lattices. They're at 0 K, with one defect in a small periodic cell. Each migration barrier counts from the lowest state in its own cell, so an interface that binds the mover can have a higher one than the crystal and still carry more. A migration barrier leaves out the cost of forming the defect. Antisites weren't sought beside a guest, while one of the host's own defects stands for any small group that was found with that atom less or more. Guests weren't tried inside the liner or cap. This sort missed its lab check, of activation energies along wires' interfaces. Differences between liners or caps were off by 0.39 eV, or 128% of their measured size. Real liners and caps are often amorphous, and ours are crystals. The clean interface already has Si on a site of the crystal's Co (0.2 Å from the plane) and Co on a site of the crystal's Si (1.7 Å from the plane). Sites here are named by their atoms in the clean cell. So a guest or vacancy in such an atom's place is really on the other sublattice, and its binding includes that antisite's removal, while the other element in its place restores the crystal's order."], "members": [{"member": "the Si vacancy", "note": "At the interface its lowest form is Co on Si and an empty site of Co, which in r²SCAN is 0.16 eV under the lowest listed one with no antisite. For the Si vacancy, at the interface: in r²SCAN, PBEsol and RPBE, the cell without the defect is magnetic, which may be an artefact. For the Si vacancy, at the interface: the final single point at its lowest form is magnetic, which lowers it by 2.76 eV in r²SCAN, 0.08 eV in PBEsol and 0.34 eV in RPBE, and it wasn't relaxed in that state. For the Si vacancy, at the interface: the final single point at its highest point along [100] is magnetic, which lowers it by 2.52 eV in r²SCAN, 0.06 eV in PBEsol and 0.27 eV in RPBE, and it wasn't relaxed in that state. For the Si vacancy, in the perfect crystal: the final single point at its lowest form is magnetic, which lowers it by 0.19 eV in r²SCAN, and it wasn't relaxed in that state. For the Si vacancy, in the perfect crystal: the final single point at its highest point in any direction is magnetic, which lowers it by 0.16 eV in r²SCAN, and it wasn't relaxed in that state. r²SCAN gives CoSi moments here that are probably that functional's error, and which have moved its values at such interfaces by up to about 30%. So the other methods are the better guide.", "r²SCAN": -0.64, "PBEsol": -0.87, "RPBE": -0.91}, {"member": "Cl in place of Si, with one Si vacancy", "note": "At the interface its lowest form is Co on Si and an empty site of Si, which in r²SCAN is 3.89 eV under the lowest listed one with no antisite. For Cl in place of Si, with one Si vacancy, at the interface: the host can rebuild around it into a structure that is 0.37 eV lower in r²SCAN, at the relaxations' settings. That was set aside, so its forms here are only metastable, and a route through rebuilt ones might have a lower top. For Cl in place of Si, with one Si vacancy, at the interface: its lowest form has an atom on another element's site, and might come apart. Such forms weren't sought systematically, so other cells may have one that was missed. In r²SCAN, at the relaxations' settings, it lies 0.10 eV under the lowest relaxed form with none, from which its barriers would be that much lower. The relaxed hops of its routes don't pass that form, so its barriers assume equilibrium between the forms, and leaving it may take more. For Cl in place of Si, with one Si vacancy, at the interface: in r²SCAN, PBEsol and RPBE, the cell without the defect is magnetic, which may be an artefact. For Cl in place of Si, with one Si vacancy, at the interface: the final single point at its lowest form is magnetic, which lowers it by 3.15 eV in r²SCAN, 0.15 eV in PBEsol and 0.42 eV in RPBE, and it wasn't relaxed in that state. For Cl in place of Si, with one Si vacancy, at the interface: the final single point at its highest point along [100] is magnetic, which lowers it by 2.63 eV in r²SCAN and 0.23 eV in RPBE, and it wasn't relaxed in that state. For Cl in place of Si, with one Si vacancy, in the perfect crystal: the final single point at its lowest form is magnetic, which lowers it by 0.20 eV in r²SCAN, and it wasn't relaxed in that state. For Cl in place of Si, with one Si vacancy, in the perfect crystal: the final single point at its highest point in any direction is magnetic, which lowers it by 0.10 eV in r²SCAN, and it wasn't relaxed in that state. r²SCAN gives CoSi moments here that are probably that functional's error, and which have moved its values at such interfaces by up to about 30%. So the other methods are the better guide. At the interface a lone Si vacancy's lowest form has antisites in r²SCAN. Those weren't sought systematically beside the guest, so the pair may be only metastable, and its values don't compare with that vacancy's.", "r²SCAN": -1.19, "PBEsol": -0.53, "RPBE": -0.63}], "agreement": {"margin": 0.05, "all methods": {"on_each_member's_sign": {"agree": 2, "disagree": 0}, "on_each_pair's_order": {"agree": 0, "disagree": 1}}, "PBEsol against r²SCAN": {"on_each_member's_sign": {"agree": 2, "disagree": 0}, "on_each_pair's_order": {"agree": 0, "disagree": 1}, "mean_difference": 0.215, "mean_absolute_difference_as_percent_of_the_mean_size": 48.6, "mean_absolute_difference_in_changes_between_members_as_percent_of_their_mean_size": 161.8}, "RPBE against r²SCAN": {"on_each_member's_sign": {"agree": 2, "disagree": 0}, "on_each_pair's_order": {"agree": 0, "disagree": 1}, "mean_difference": 0.145, "mean_absolute_difference_as_percent_of_the_mean_size": 45.4, "mean_absolute_difference_in_changes_between_members_as_percent_of_their_mean_size": 150.9}}}]}